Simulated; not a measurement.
{"step": "Zr(CH3CH(CH2)CH3)Cl3* → ZrCl3* + CH3CH(CH2)CH3*", "abbreviations": {"CH3CH(CH2)CH3": "isobutyl, C4H9"}, "face": "D0₂₃-ZrAl₃(110)", "method": "r²SCAN+rVV10 single points in two plane-wave PAW programs, our DFT code and VASP 6.6.1 (at 600 eV, mostly on its GW or hard potentials, with real-space projectors and from a rough start in RPBE), on a saddle and the minima on its two sides, as rev-vdW-DF2 made them from a learned potential's path. They share the slab of 84 atoms, the k-mesh and the smearing. Both values are without spin, so that they can be compared. rev-vdW-DF2 found no moment at the saddle, though r²SCAN may have a lower, magnetic state. The minima needn't be the lowest states of the reactants and products, and a star marks what is adsorbed. This tests the programs, and says nothing of the functional's own error.", "bonded": {"before": "Zr to 4 Al and 1 Zr; C to 1 Al; Cl to 1 Al (×3)", "top": "Zr to 4 Al and 1 Zr; C to 2 Al; Cl to 1 Al (×2)", "after": "Zr to 4 Al and 1 Zr; C to 1 Al; Cl to 1 Al (×2)"}, "top_above_the_minimum_before_it_eV": {"our DFT code": 0.613, "VASP": 0.616, "difference": "0.003 eV, 0.5% of their mean size"}, "top_above_the_minimum_after_it_eV": {"our DFT code": -0.007, "VASP": -0.011, "difference": "0.004 eV, of values near zero"}, "run_times": ["r²SCAN+rVV10 single point on a slab in our DFT code, with a search for lower electronic states, 3 runs (101 atoms): 123 to 262 s each on 16 vCPUs (AMD EPYC, Intel Xeon)."]}